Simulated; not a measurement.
{"film": "amorphous InGaZnO₄", "defect": "one H in an oxygen vacancy", "series": "Single H atoms in oxygen vacancies in amorphous InGaZnO₄, from site to site", "method": "Plane-wave PAW DFT in our DFT code, at the one k-point (¼, ¼, ¼) and at the film's own fixed lattice. r²SCAN found the structures, with the middle of a smooth cutoff at 330 eV in the searches and then at 540 eV. HSE06, DD-PBE0 and HISS are single points at those structures, at 510 eV. DD-PBE0 has 1/ε∞ = 0.276 of exact exchange, by the film's calculated ε∞, and HISS is a double range-separated hybrid. An even number of electrons was relaxed without spin, and then tested for a lower magnetic state in r²SCAN, but in the hybrids only at saddles with a narrow gap. \"HSE06, relaxed\" is no single point, but has each structure converged again in HSE06. At each charge DFT relaxed starting structures about the site, and for a full shell that stayed there a learned potential proposed more. The lowest form at the site was taken, which needn't be the lowest in the cell. Where hops were searched, it then settled, step by step, into any lower minimum that it reaches with its electrons kept, either over less than 0.2 eV or, if that minimum is no hop away, by a way no higher than its lowest hop. Values are for the settled form unless they say otherwise. Only forms with the H on metal were searched, and a hydroxyl beside trapped electrons may lie lower. Further electrons count as the defect's if a metal within 4.2 Å of the H has a good share of them, so their trap may be a new bond beside it. Some starts at −1 moved metals or an O by 1 to 3 Å to make room for one, and how fast such a form arises is unknown. The learned potential followed up only the first round of those starts, and only where that gave a new or lower form. A hop moves an O or H by over 1.5 Å to another site, or changes what an H is bonded to. It keeps any trapped electrons at every minimum and saddle on its way, and in r²SCAN has a barrier back of at least 0.15 eV. Its barrier is r²SCAN's highest saddle over the start, with no zero-point energy or correction for images. Where it has several, those within 0.1 eV of that one were tested too, and some lower ones, as where its prefactor is large. Its rate adds the waiting time over any of them that lengthens the wait by a quarter or more in some method. An untested one may still be the slowest. A rate is along that one way, and counts no time in any minimum but the start. A hop's end may fall further. A single hop may be undone, so these aren't the activation energies of diffusion. Climbing-image nudged elastic bands (NEBs) ran towards the likeliest neighbouring minima. A saddle was sought at each hump, and any that converged was relaxed down both sides, until saddles, or NEBs with no hump, joined the two ends, or a few rounds had run. The lowest hops found are given, with each sort of end in turn. Rates are from harmonic transition-state theory with quantum modes and no thermal expansion, times Skodje and Truhlar's tunnelling factor for a parabolic barrier. A prefactor is one saddle's rate divided by exp(−barrier/kT), so it includes the zero-point energy, which the barrier leaves out. Every method's rate has r²SCAN's prefactor, in which any other mode within 15 cm⁻¹ of zero counts as 15. The modes are the whole cell's, at the lower cutoff. Structures and charges are r²SCAN's. In, Ga and Zn count as bonded to O within 2.65, 2.35 and 2.5 Å, and to H within 2.45, 2.2 and 2.25. A bond to O is broken or made if it passes that by 0.15 Å on both sides. Coordinates are in Å from the O, the vacant site, the H or the middle of two H.", "film's_making": "The film is modelled by 8 cubic, periodic and stoichiometric cells of 168 atoms, with no surface and no hydrogen of their own. A learned potential cooled each from a melt, at 10 K/ps from 1,900 to 700 K, at no pressure. r²SCAN relaxed the cells to zero pressure, though a cube keeps a shear stress of about 1 GPa, and aged them: it put a vacancy (neutral, and +2) or a proton at each O, or a hydride beside each metal atom, relaxed, undid that and relaxed again, and kept any form that was over 0.04 eV lower with no O–O or metal–metal bond. A wider search can still find lower ones. A sputtered or ALD film isn't made so, and its structure may differ.", "known_errors": "At 34 sites r²SCAN's search was repeated with twice the effort and another seed. Of their 50 lowest barriers, 37 stayed within 0.05 eV. The rest moved by a median of 24%, and three several-fold, mostly as the defect began in another form. At the full cutoff and with opposite finite differences, 12 hops' r²SCAN prefactors moved by 0.08 of a decade (root mean square; 20%), but the harmonic approximation itself wasn't tested. Converged again in cells eight times as large, in r²SCAN at the lower cutoff, 61 barriers moved by 0.10 eV (root mean square; 12% of their mean), and most where the defect rearranges the film widely. Nine more had saddles whose filled level lay over r²SCAN's conduction edge or within 0.3 eV of it, and at least four of those ionised. Even with their electrons kept at the defect, the nine fell by 25% on average (17% in HSE06 at those structures), and two by over 75%. At the same structures, 31 r²SCAN barriers differed in VASP by 0.05 eV (root mean square; 6%). Against the RPA at the same structures, 36 barriers of defects with H were on average 12% lower in r²SCAN, and 7 to 8% in HSE06 and DD-PBE0, while HISS's scattered by 12%. For 24 of bare vacancies, the root mean square difference was 5% in HSE06 and DD-PBE0, 10% in r²SCAN and 14% in HISS.", "lab_check": "We found no measured barrier or rate that is known to be this defect's, so these values are unchecked. Models of films' anneals and transistors' drift that were built on like calculations have missed their tests against measurements.", "cell": {"atoms": "In24 Ga24 Zn24 O96", "side_Å": 12.93, "film's_density_g/cm³": 5.84}, "site": "cell 1, site 157 (GaZn2), an O that was chosen at random, apart from its cell's others", "charges": [{"charge": "+1", "start": {"vacant_O_site_in_the_perfect_film": {"its_metals_(and_how_many_O_each_has)": "Ga at 1.86 Å (4 O), Zn at 1.89 Å (3 O), Zn at 2.00 Å (5 O)", "Bader_charge_e": -1.28, "electron's_potential_energy_over_the_mean_at_O_eV": 0.06}, "hydrogen_is": "H on metal", "hydrogen": [{"nearest_O_Å": 2.748, "its_metals": "Zn at 1.68 Å (3 O), Zn at 1.74 Å (3 O)", "Bader_charge_e": -0.44}]}, "search": "67 relaxations at neighbouring places, 49 NEBs and 58 saddles", "ionising": "It can give electrons to the conduction band, as it becomes a hydroxyl. In r²SCAN the lowest such way found has its top 1.63 eV over the start. That is only an upper bound, and has no rate, since the band lies well over its true edge at this k-point.", "hops": [{"hop": "from H on metal to a hydroxyl", "saddles_on_the_way": 6, "H_moves_Å": [1.8], "film's_change": {"furthest_move": "Zn by 2.46 Å", "move_over_0.5_Å": "5 Zn, 11 O and 2 Ga", "bonds_broken": "1 In–O, 3 Ga–O and 6 Zn–O", "bonds_made": "1 In–O, 3 Ga–O and 5 Zn–O"}, "saddle": {"its_unstable_mode_moves_most": "H", "hydrogen": [{"nearest_O_Å": 1.441, "next_O_Å": 2.56, "between_those_O_Å": 3.17, "nearest_O's_metals": "Zn at 1.91 Å (4 O), Zn at 2.01 Å (4 O), Zn at 2.29 Å (4 O)", "its_metals": "Ga at 1.84 Å (3 O), Zn at 1.85 Å (3 O)", "Bader_charge_e": -0.06}], "atoms_within_3.5_Å_of_the_moving_H_xyz": "H 0.00 0.00 0.00; O 1.40 -0.06 0.32; Ga -1.24 0.01 -1.37; Zn -0.91 1.31 0.93; Zn 1.30 1.66 -1.20; O 0.08 0.83 -2.42; Zn 1.48 -1.81 1.08; O 0.42 2.60 0.31; O -1.48 -1.63 -2.17; O -1.44 0.47 2.71; Zn 2.49 1.25 1.40; O -3.19 -0.94 0.28; Zn -2.48 -1.07 2.04; O 1.60 -2.63 -1.52; O -2.69 2.07 0.59", "imaginary_wavenumber_cm⁻¹": 1175}, "end": {"hydrogen_is": "a hydroxyl", "hydrogen": [{"nearest_O_Å": 0.97, "next_O_Å": 2.51, "between_those_O_Å": 2.87, "nearest_O's_metals": "Zn at 1.98 Å (4 O), Zn at 2.16 Å (4 O), Zn at 2.19 Å (4 O)", "Bader_charge_e": 0.57}], "trapped_electrons": {"of_the_highest_filled_level": "Ga with 3 O has 23% (and gains 0.72 e), Zn with 3 O has 19% (and gains 0.40 e)", "closest_of_those_metals": "Ga–Zn at 2.45 Å, against 3.11 in the perfect film"}}, "end_over_the_start_eV": {"r²SCAN": 0.2, "HSE06": 0.14, "DD-PBE0": 0.17, "HISS": 0.28, "HSE06, relaxed": 0.14}, "barrier_eV": {"r²SCAN": 1.36, "HSE06": 1.46, "DD-PBE0": 1.51, "HISS": 1.71, "HSE06, relaxed": 1.45}, "barrier's_range_across_methods": {"eV": 0.35, "percent_of_their_mean": 23}, "zero-point_change_eV": -0.11, "rates": {"100 °C": {"prefactor_THz": 36000.0, "log10_of_the_rate_per_second": {"r²SCAN": -1.8, "HSE06": -3.1, "DD-PBE0": -3.8, "HISS": -6.6, "HSE06, relaxed": -3.0}, "range_in_decades": 4.7, "H's_rate_over_D's": 3.0}, "250 °C": {"prefactor_THz": 13000.0, "log10_of_the_rate_per_second": {"r²SCAN": 3.0, "HSE06": 2.1, "DD-PBE0": 1.6, "HISS": -0.4, "HSE06, relaxed": 2.1}, "range_in_decades": 3.4, "H's_rate_over_D's": 2.0}, "400 °C": {"prefactor_THz": 8900.0, "log10_of_the_rate_per_second": {"r²SCAN": 5.7, "HSE06": 5.0, "DD-PBE0": 4.7, "HISS": 3.1, "HSE06, relaxed": 5.1}, "range_in_decades": 2.6, "H's_rate_over_D's": 1.7}}, "notes": ["Its prefactor is unusually large, as the modes are much softer at the saddle. The harmonic rate may be too high, or another of its saddles may limit it."]}, {"hop": "H moves among the metals", "saddles_on_the_way": 2, "H_moves_Å": [3.69], "film's_change": {"furthest_move": "O by 1.14 Å", "move_over_0.5_Å": "2 O, 1 In and 2 Zn", "bonds_broken": "1 In–O and 2 Zn–O", "bonds_made": "1 In–O, 1 Ga–O and 2 Zn–O"}, "saddle": {"its_unstable_mode_moves_most": "H", "hydrogen": [{"nearest_O_Å": 2.469, "its_metals": "Zn at 1.57 Å (2 O), Zn at 1.77 Å (4 O)", "Bader_charge_e": -0.37}], "atoms_within_3.5_Å_of_the_moving_H_xyz": "H 0.00 0.00 0.00; Zn -0.23 0.71 -1.39; Zn 0.81 -1.57 0.15; O -0.95 0.21 2.27; O 1.95 -0.69 1.40; O -0.73 -2.35 -0.86; O -0.35 2.54 -1.07; O -0.08 -0.52 -2.87; Ga 0.77 -0.36 2.86; O 2.55 2.18 -0.18; O 2.24 -2.37 -0.99; Zn -1.15 2.15 2.39; Zn 0.96 3.30 0.22; Ga -2.47 -0.82 2.32", "imaginary_wavenumber_cm⁻¹": 75}, "end": {"hydrogen_is": "H on metal", "hydrogen": [{"nearest_O_Å": 2.368, "its_metals": "Zn at 1.69 Å (3 O), Zn at 1.94 Å (3 O), In at 2.06 Å (5 O)", "Bader_charge_e": -0.48}]}, "end_over_the_start_eV": {"r²SCAN": 0.92, "HSE06": 1.02, "DD-PBE0": 1.05, "HISS": 1.19, "HSE06, relaxed": 1.0}, "barrier_eV": {"r²SCAN": 1.45, "HSE06": 1.54, "DD-PBE0": 1.57, "HISS": 1.67, "HSE06, relaxed": 1.52}, "barrier's_range_across_methods": {"eV": 0.22, "percent_of_their_mean": 14}, "zero-point_change_eV": -0.03, "other_saddles_that_slow_it": [{"over_r²SCAN's_highest_eV": {"r²SCAN": -0.03, "HSE06": 0.02, "DD-PBE0": 0.03, "HISS": 0.09}, "imaginary_wavenumber_cm⁻¹": 146, "zero-point_change_eV": -0.07, "prefactor_THz": {"100 °C": 480.0, "250 °C": 400.0, "400 °C": 370.0}}], "rates": {"100 °C": {"prefactor_THz": 76.0, "log10_of_the_rate_per_second": {"r²SCAN": -5.7, "HSE06": -7.1, "DD-PBE0": -7.4, "HISS": -9.2, "HSE06, relaxed": -6.8}, "range_in_decades": 3.6, "H's_rate_over_D's": 1.0}, "250 °C": {"prefactor_THz": 80.0, "log10_of_the_rate_per_second": {"r²SCAN": -0.1, "HSE06": -1.1, "DD-PBE0": -1.3, "HISS": -2.6, "HSE06, relaxed": -0.9}, "range_in_decades": 2.5, "H's_rate_over_D's": 1.0}, "400 °C": {"prefactor_THz": 84.0, "log10_of_the_rate_per_second": {"r²SCAN": 3.0, "HSE06": 2.2, "DD-PBE0": 2.0, "HISS": 1.1, "HSE06, relaxed": 2.4}, "range_in_decades": 1.9, "H's_rate_over_D's": 1.0}}, "notes": ["Its rates, and H's over D's (in r²SCAN), count the other saddle given too, while the barrier and the prefactor beside them are those of r²SCAN's highest alone. A height over it is from single points at both saddles, as the search left them, with spin tested only at a narrow gap. Relaxed HSE06 takes HSE06's."]}, {"hop": "H moves among the metals", "saddles_on_the_way": 1, "H_moves_Å": [3.78], "film's_change": {"furthest_move": "Zn by 0.86 Å", "move_over_0.5_Å": "2 Zn and 1 O", "bonds_broken": "1 Zn–O", "bonds_made": "1 Zn–O"}, "saddle": {"its_unstable_mode_moves_most": "H", "hydrogen": [{"nearest_O_Å": 2.301, "its_metals": "Zn at 1.54 Å (3 O)", "Bader_charge_e": -0.35}], "atoms_within_3.5_Å_of_the_moving_H_xyz": "H 0.00 0.00 0.00; Zn 1.12 0.72 0.76; O -2.07 1.01 -0.06; Ga 0.50 -2.17 0.95; O 2.04 -1.08 0.96; O -1.32 -2.10 0.67; Zn -1.96 0.45 -1.87; O 0.35 2.70 -0.41; O 0.92 -2.06 -1.72; In -2.79 -0.73 1.07; Ga -1.48 2.75 -0.11; Zn 1.96 -0.57 -2.38; Ga 0.71 2.48 -2.18; O 2.18 1.96 1.69", "imaginary_wavenumber_cm⁻¹": 191}, "end": {"hydrogen_is": "H on metal", "hydrogen": [{"nearest_O_Å": 2.488, "its_metals": "Zn at 1.66 Å (3 O), Zn at 1.75 Å (4 O)", "Bader_charge_e": -0.44}]}, "end_over_the_start_eV": {"r²SCAN": 1.18, "HSE06": 1.2, "DD-PBE0": 1.22, "HISS": 1.3, "HSE06, relaxed": 1.2}, "barrier_eV": {"r²SCAN": 1.66, "HSE06": 1.73, "DD-PBE0": 1.75, "HISS": 1.84, "HSE06, relaxed": 1.73}, "barrier's_range_across_methods": {"eV": 0.18, "percent_of_their_mean": 10}, "zero-point_change_eV": -0.03, "rates": {"100 °C": {"prefactor_THz": 23.0, "log10_of_the_rate_per_second": {"r²SCAN": -9.1, "HSE06": -10.0, "DD-PBE0": -10.2, "HISS": -11.5, "HSE06, relaxed": -9.9}, "range_in_decades": 2.4, "H's_rate_over_D's": 1.1}, "250 °C": {"prefactor_THz": 23.0, "log10_of_the_rate_per_second": {"r²SCAN": -2.7, "HSE06": -3.3, "DD-PBE0": -3.5, "HISS": -4.4, "HSE06, relaxed": -3.3}, "range_in_decades": 1.7, "H's_rate_over_D's": 1.1}, "400 °C": {"prefactor_THz": 23.0, "log10_of_the_rate_per_second": {"r²SCAN": 0.9, "HSE06": 0.4, "DD-PBE0": 0.3, "HISS": -0.4, "HSE06, relaxed": 0.4}, "range_in_decades": 1.4, "H's_rate_over_D's": 1.1}}}], "notes": ["The search ended while the defect was still finding lower forms, so few of this one's hops were tried."]}], "note_on_the_runs": "A run of rough relaxations has up to four, with the time of all and the steps of the longest.", "run_times": ["rough r²SCAN relaxations of a search, in our DFT code, 9 runs (168 atoms): 173 to 384 s each on 8 vCPUs (AMD EPYC).", "rough r²SCAN bands, with their saddles and descents, in our DFT code, 49 runs (168 atoms): 83 to 1,991 s each on 8 vCPUs (AMD EPYC, AMD EPYC 9755, Intel Xeon).", "rough r²SCAN relaxations of a search, in our DFT code, 17 runs (168 atoms): 490 to 1,378 s each on 4 vCPUs (AMD EPYC 9755, Intel Xeon).", "r²SCAN saddle search and single point, in our DFT code, 4 runs (168 atoms): 222 to 513 s each on 8 vCPUs (AMD EPYC, AMD EPYC 9755, Intel Xeon).", "single points in HSE06, DD-PBE0, HISS, with the search for lower states, in our DFT code, 2 runs (168 atoms): 39 to 48 s each on one H200.", "HSE06 saddle search and single point, in our DFT code (168 atoms): 37 s on one H200.", "r²SCAN relaxation and single point, in our DFT code, 3 runs (168 atoms): 251 to 309 s each on 8 vCPUs (AMD EPYC, Intel Xeon).", "HSE06 relaxation and single point, in our DFT code (168 atoms): 27 s on one H200.", "the whole cell's rough r²SCAN force constants, by finite differences, in our DFT code, 6 runs (168 atoms): 177 to 258 s each on one H100.", "the whole cell's rough r²SCAN force constants, by finite differences, in our DFT code (168 atoms): 207 s on one H200.", "single points in HSE06, DD-PBE0, HISS, with the search for lower states, in our DFT code, 4 runs (168 atoms): 39 to 64 s each on one H100.", "HSE06 saddle search and single point, in our DFT code, 2 runs (168 atoms): 37 to 48 s each on one H100.", "HSE06 relaxation and single point, in our DFT code, 2 runs (168 atoms): 22 to 24 s each on one H100.", "single points in r²SCAN, HSE06, DD-PBE0, HISS, with the search for lower states, in our DFT code, 5 runs (168 atoms): 44 to 64 s each on one H100."]}